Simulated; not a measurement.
{"title": "Diffusion of Ar through OsAl, as an interstitial", "series": ["Ar in intermetallic compounds, between the sites", "Light impurities in OsAl, between the sites"], "method": "Plane-wave PAW DFT in VASP 6.6.1, in a neutral periodic cell of the ideal crystal, of fixed size, with no spin–orbit coupling. The supercells have no spin, though PBEsol tested the guest's main structures for a moment. The learned potentials PET-MAD-S 1.6 and PET-OMat-S 1.0 proposed structures and shaped the optimiser's steps, and give none of the values. r²SCAN relaxed them with quicker settings: a coarse 2×2×2 k-mesh, a smearing of 0.2 eV, a cutoff of 400 eV, and softer PAW datasets, some with fewer semicore shells. Those also gave the guest's force constants, by central differences with the host held still. Its final energies are single points at 500 eV, with the recommended or harder datasets, on a 5×5×5 mesh in the coarse mesh's density (Harris's energy), extrapolated from a smearing of 0.1 eV to none. For those each structure was given any symmetry that it had within 0.1 Å, and stretched to those datasets' lattice, which was relaxed at 800 eV. r²SCAN+rVV10, PBEsol and RPBE gave single points at those structures on the coarse mesh, stretched to each one's own lattice (for r²SCAN+rVV10 only to first order, by the pressure), and take r²SCAN's correction for the mesh and its force constants. Each relaxed its own gases and elements.", "search": "Between them the potentials found 13 forms and tried 72 paths. r²SCAN's runs on those that could matter numbered 10 for single points, 2 for relaxations and 3 for searches for saddles. Each new saddle that converged was followed down to its ends. Twenty random cases were searched again, harder and from another seed but with the same potentials. They gave no path that was over 0.02 eV (1%) lower. The guest may push out a host atom that stays near, but the crystal has no other defect. In a real film, grain boundaries are often much faster than the lattice.", "definitions": "A migration barrier is the highest saddle of the lowest path found on which the guest can travel without end in those directions, over its lowest form. Directions are on the conventional cell's three axes. The diffusivity is a lone interstitial's, from harmonic transition-state theory for each hop found, summed over the crystal's network of them. It counts only the guest's own vibrations, and leaves out the host's, tunnelling, recrossing, expansion, melting and changes of phase. The theory fails where a barrier is under a few kT, and an error of 0.1 eV is 0.75 decades at 400 °C. The activation energy and D₀ are those of the tangent to ln D against 1/kT. The permeability is the interstitials' steady flux times a film's thickness, with 1 bar of each named gas on one side and no guest on the other. It assumes a dilute solution, surfaces in equilibrium with the gases, and that no compound of the guest forms, so under a reactive gas it's only a coefficient, to be scaled down to the guest's real activity. A relaxation volume is the defect's swelling of the crystal at a fixed shape: the rise in the cell's pressure times its volume, over the bulk modulus for an even scaling of the perfect crystal. A free crystal's can differ much where the crystal is anisotropic or its atoms shift under pressure, and a small one even in sign. The strain energy is roughly what the even swelling would release, and hasn't been taken off.", "known_errors": "We found no sound measurement for this sort of guest and host, so these values are unchecked. In tests, a still finer mesh moved barriers by up to 0.04 eV (3%) in eight cases, harder datasets at 600 eV by up to 0.01 eV (1%) in six, and a self-consistent density by as much in five. The fine mesh's own correction can be 0.2 eV (about 10%), so the path that the coarse one chose may not be quite the lowest. The cell's size wasn't tested. Relaxation volumes come from the coarse mesh, and were up to 12% off for five interstitials, and probably about 20% for copper's vacancy, though one doubtful test gave 50%. A hop that seemed to lie well under the highest had only one single point, which can miss its top.", "doubts": ["Some of these results are doubtful; see the notes after them."], "host": {"name": "OsAl", "structure": "CsCl type", "space_group": "Pm-3m (221)", "r²SCAN lattice constants, Å": [2.998, 2.998, 2.998], "r²SCAN bulk modulus, under a uniform stretch with no relaxation, GPa": 260, "supercell": "108 sites, about 13 Å or more from their images", "formation energy, eV per atom": {"r²SCAN": -0.48, "r²SCAN+rVV10": -0.46, "PBEsol": -0.37, "RPBE": -0.39}, "r²SCAN mean Bader charges, e": {"Os": -2.2, "Al": 2.2}}, "traps": "In r²SCAN, the Al vacancy binds this guest by 6.30 eV. That vacancy isn't a plain one: when alone a host atom takes another element's site, and with the guest a host atom takes another element's site. In r²SCAN, the Os vacancy binds this guest by 6.56 eV. With vacancies in equilibrium, r²SCAN has at most about 10^-37 of the guests as interstitials at 400 °C. So a measured diffusivity would be that much lower, unless the guest moves faster with vacancies, which wasn't calculated. Such traps lower the effective diffusivity, but not the steady permeation by interstitials.", "values": {"migration barrier in all three dimensions, eV": {"static": {"r²SCAN": 0.48, "r²SCAN+rVV10": 0.46, "PBEsol": 0.35, "RPBE": 0.52}, "with zero-point energies": {"r²SCAN": 0.47, "r²SCAN+rVV10": 0.45, "PBEsol": 0.34, "RPBE": 0.51}}, "agreement": "r²SCAN, r²SCAN+rVV10, PBEsol and RPBE put the lowest static barrier from 0.35 to 0.52 eV, a spread of 35% of r²SCAN's value. Only r²SCAN is at its own minimum and saddle, which may explain part of that.", "diffusivity": {"log₁₀ D, with D in m²/s": {"100 °C": {"r²SCAN": -13.6, "r²SCAN+rVV10": -13.3, "PBEsol": -11.9, "RPBE": -14.2}, "400 °C": {"r²SCAN": -10.7, "r²SCAN+rVV10": -10.6, "PBEsol": -9.8, "RPBE": -11.1}, "800 °C": {"r²SCAN": -9.4, "r²SCAN+rVV10": -9.3, "PBEsol": -8.8, "RPBE": -9.6}}, "activation energy at 400 °C, eV": {"r²SCAN": 0.48, "r²SCAN+rVV10": 0.46, "PBEsol": 0.35, "RPBE": 0.52}, "log₁₀ D₀ at 400 °C, with D₀ in m²/s": {"r²SCAN": -7.1, "r²SCAN+rVV10": -7.1, "PBEsol": -7.1, "RPBE": -7.1}}, "log₁₀ of the permeability, in atoms m⁻¹ s⁻¹": {"under Ar": {"100 °C": {"r²SCAN": -160.6, "r²SCAN+rVV10": -158.8, "PBEsol": -151.8, "RPBE": -159.1}, "400 °C": {"r²SCAN": -82.2, "r²SCAN+rVV10": -81.1, "PBEsol": -77.3, "RPBE": -81.3}, "800 °C": {"r²SCAN": -45.7, "r²SCAN+rVV10": -45.1, "PBEsol": -42.7, "RPBE": -45.2}}}}, "the lowest form, in r²SCAN": {"form": "The guest lies 1.54 Å from the nearest site, which is one of Os. Sites with no atom of their own within 0.7 Å: Os (1.5 Å from the guest), Os (1.5 Å from the guest). An atom of Os (2.3 Å from the guest) lies off the sites, or shares one. An atom of Os (2.3 Å from the guest) lies off the sites, or shares one.", "guest's nearest atoms' distances, Å": {"Al": [2.25, 2.26, 2.62, 2.62], "Os": [2.26, 2.26]}, "guest's Bader charge, e": -0.49, "guest's Bader volume, Å³": 13.2, "quanta of the guest's vibrations, meV": [29, 30, 51], "relaxation volume, Å³": 28.1, "strain energy of the fixed cell, eV": 0.44, "atoms around the guest (x y z from it, Å)": "Al -1.79 -1.37 0.00; Al 1.79 -1.37 0.00; Os 0.00 0.50 2.21; Os 0.00 0.50 -2.21; Al 1.64 2.04 0.00; Al -1.64 2.04 0.00; Os 0.00 -2.61 -1.53; Os 0.00 -2.61 1.53; Os -2.92 0.39 -1.53; Os -2.92 0.39 1.53; Os 2.92 0.39 -1.53; Os 2.92 0.39 1.53"}, "the highest saddle for travel in all three dimensions, in r²SCAN": {"on a hop in which": "the guest moves 1.59 Å", "form": "The guest lies 1.37 Å from the nearest site, which is one of Os. Site with no atom of its own within 0.7 Å: Os (1.4 Å from the guest). An atom of Os (2.1 Å from the guest) lies off the sites, or shares one.", "guest's nearest atoms' distances, Å": {"Os": [2.13, 2.45, 2.45], "Al": [2.18, 2.18]}, "guest's Bader charge, e": -0.5, "guest's Bader volume, Å³": 12.7, "quanta of the guest's vibrations across the path, meV": [39, 56], "relaxation volume, Å³": 25.3, "strain energy of the fixed cell, eV": 0.36, "atoms around the guest (x y z from it, Å)": "Os 0.00 1.51 1.51; Al 1.92 -0.73 -0.73; Al -1.92 -0.73 -0.73; Os 0.00 -2.25 0.96; Os 0.00 0.96 -2.25; Os 0.00 -2.06 -2.06; Al -1.56 -0.58 2.53; Al 1.56 2.53 -0.58; Al -1.56 2.53 -0.58; Al 1.56 -0.58 2.53; Os -2.92 0.99 0.99; Os 2.92 0.99 0.99"}, "path": {"about": "These hops can be repeated without end, with any steps between forms that differ by under 0.35 Å, which are taken to have no barrier and aren't listed. Energies here are r²SCAN's with the quicker settings, which can be 0.1 eV or more off, over form A, which is the lowest. A form with no energy wasn't fully relaxed in DFT, and its shape may be a learned potential's.", "forms": {"A": {"energy, eV": 0.0, "form": "The guest lies 1.54 Å from the nearest site, which is one of Os. Sites with no atom of their own within 0.7 Å: Os (1.5 Å from the guest), Os (1.5 Å from the guest). An atom of Os (2.3 Å from the guest) lies off the sites, or shares one. An atom of Os (2.3 Å from the guest) lies off the sites, or shares one.", "guest's nearest atoms' distances, Å": {"Al": [2.25, 2.26, 2.62, 2.62], "Os": [2.26, 2.26]}}}, "hops": [{"from": "A", "to": "A", "in which": "the guest moves 1.59 Å", "top, eV": 0.47}]}, "notes_on_the_results": {"doubts": ["The fixed cell holds 0.44 eV of strain with the lowest interstitial, and in a larger one its energy would probably be lower by half of that or more.", "The fixed cell holds 0.36 eV of strain with the highest saddle, and in a larger one its energy would probably be lower by half of that or more."]}, "run_times": ["a perfect crystal, relaxed in r²SCAN in VASP, 4 runs (1 to 2 atoms): 27 to 137 s each on 32 vCPUs (AMD EPYC).", "a perfect crystal, relaxed in PBEsol in VASP, 3 runs (1 to 2 atoms): 27 to 79 s each on 32 vCPUs (AMD EPYC).", "a perfect crystal, relaxed in RPBE in VASP, 3 runs (1 to 2 atoms): 27 to 114 s each on 32 vCPUs (AMD EPYC, Intel Xeon).", "a perfect crystal, relaxed in r²SCAN+rVV10 in VASP, 3 runs (1 to 2 atoms): 52 to 134 s each on 32 vCPUs (AMD EPYC, Intel Xeon).", "a reference gas, relaxed in r²SCAN in VASP, with its vibrations (1 atoms): 55 s on 16 vCPUs (AMD EPYC).", "a reference gas, relaxed in PBEsol in VASP, with its vibrations (1 atoms): 25 s on 16 vCPUs (Intel Xeon).", "a reference gas, relaxed in RPBE in VASP, with its vibrations (1 atoms): 31 s on 16 vCPUs (AMD EPYC).", "a reference gas, relaxed in r²SCAN+rVV10 in VASP, with its vibrations (1 atoms): 80 s on 16 vCPUs (Intel Xeon).", "single points in r²SCAN and r²SCAN+rVV10 in VASP, with Bader charges by critic2, and r²SCAN's levels on the fine mesh, 3 runs (108 to 109 atoms): 2,619 to 3,506 s each on 32 vCPUs (AMD EPYC, Intel Xeon).", "a PBEsol single point in VASP, on the coarse mesh, 3 runs (108 to 109 atoms): 424 to 916 s each on 16 vCPUs (AMD EPYC, Intel Xeon).", "a RPBE single point in VASP, on the coarse mesh, 3 runs (108 to 109 atoms): 488 to 876 s each on 16 vCPUs (AMD EPYC, Intel Xeon).", "a search for forms and paths with the learned potential PET-MAD-S 1.6, which only proposes structures (109 atoms): 956 s on 8 vCPUs (Intel Xeon).", "a search for forms and paths with the learned potential PET-OMat-S 1.0, which only proposes structures (109 atoms): 430 s on 8 vCPUs (Intel Xeon).", "the choice of the next runs, with any further paths from the learned potential PET-MAD-S 1.6, 5 runs: 2 to 5 s each on 4 vCPUs (AMD EPYC).", "a r²SCAN single point in VASP, to screen a proposed structure, 10 runs (109 atoms): 420 to 1,044 s each on 16 vCPUs (AMD EPYC, Intel Xeon).", "a r²SCAN relaxation in VASP, with the guest's force constants, 2 runs (109 atoms): 2,625 to 4,208 s each on 32 vCPUs (AMD EPYC, Intel Xeon).", "a r²SCAN search for a saddle in VASP, with the guest's force constants and a descent to its ends, 2 runs (109 atoms): 2,106 to 2,417 s each on 32 vCPUs (AMD EPYC, Intel Xeon).", "a r²SCAN search for a saddle in VASP, from an elastic band, with the guest's force constants and a descent to its ends (109 atoms): 7,444 s on 32 vCPUs (AMD EPYC).", "PBEsol single points in VASP, with and without spin, 2 runs (109 atoms): 1,873 to 2,158 s each on 16 vCPUs (AMD EPYC, Intel Xeon)."]}